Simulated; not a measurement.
{"formula": "Ba2AlSbTe5", "space_group": "Pnma", "property": "Bader charges", "method": {"name": "r²SCAN+rVV10, with Bader's analysis of the density", "program": "our DFT code", "known_error": "In our tests on over 100 crystals, our DFT code's and VASP's mean charges of an element differed by 0.01 e in the median, and by about 0.3 e at most, in perchlorates, where our DFT code's match a calculation with all the electrons."}, "notes": ["Sites are numbered by element in the order of the structure's list, and are given only where an element's atoms differ by 0.05 e or more.", "A Bader charge is not an oxidation state: in a salt it's usually smaller, and in an alloy it also counts how the atoms share the space.", "Our own script averages the atoms' charges, and gives any maximum of the density on a bond between two like atoms of a non-metal or metalloid to those atoms.", "The values leave out spin–orbit coupling.", "The remaining notes are on the crystal's structure and ground state.", "The gap in r²SCAN+rVV10 is typically 20 to 30% too narrow, by our tests.", "With spin–orbit coupling a gap in r²SCAN+rVV10 is usually too narrow, so it needn't be nearer the real one than the gap without."], "caution": "The crystal's structure or ground state is in some doubt; see the notes after the results.", "structure": {"cell": {"a": 13.664, "b": 9.647, "c": 9.878}, "sites": [["Ba", "8d", 0.1744, 0.0079, 0.1225], ["Al", "4c", 0.3991, 0.25, 0.3331], ["Sb", "4c", 0.4672, 0.25, 0.9836], ["Te", "4c", 0.0071, 0.25, 0.9544], ["Te", "4c", 0.2148, 0.25, 0.3927], ["Te", "4c", 0.2771, 0.25, 0.8788], ["Te", "8d", 0.0608, 0.5337, 0.6794]], "relaxed_in": "r²SCAN+rVV10", "starting_structure": "a guess, made by putting other elements into another crystal's structure, and relaxing or resizing it with learned potentials"}, "values": {"mean_charges_e": {"Ba": 1.44, "Al": 1.98, "Sb": 0.6, "Te": -1.09}, "charges_of_unlike_sites_e": {"Te1": -1.33, "Te2": -1.35, "Te3": -0.89, "Te4": -0.94}, "mean_basin_volumes_Å3": {"Ba": 29.4, "Al": 7.8, "Sb": 27.7, "Te": 46.2}}, "ground_state": {"method": "r²SCAN+rVV10", "program": "our DFT code", "energy_above_hull_meV_per_atom": 0, "magnetic_order": "none"}, "notes_on_the_results": {"notes": ["The remaining notes are on the crystal's structure and ground state.", "The ground state's band edges weren't searched for again with spin–orbit coupling, so its gap with that may be too wide."]}, "run_times": {"this_property": ["Our DFT code, r²SCAN+rVV10 single point with Bader charges (36 atoms, 36 k-points): 44 s on 16 vCPUs (AMD EPYC)."]}}